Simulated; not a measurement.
{"series": "Paramagnetic Ru as an interstitial, at the charge 0, with S = 1", "what_changes": "the host or the site, and with them perhaps the atom that holds the spin", "about": "These values are gathered from the members' own records, and the series may have further members that aren't given here. A pair of members is compared in the methods that have both. The methods disagree on it if two put it in opposite orders, each by more than any stated margin, and it's otherwise too close to tell if one is within that margin. Signs are counted likewise. A percentage is null where the mean size is within the margin. Agreement between methods doesn't show that they're right.", "quantities": [{"quantity": "the isotropic hyperfine coupling of ¹⁰¹Ru, in MHz", "methods_and_checks": ["These are calculated by DFT in VASP, in HSE06, a dielectric-dependent PBE0, r²SCAN and PBEsol, all at HSE06's static structure, with no spin–orbit coupling. Even in the hybrids, a small isotropic part can be off by tens of per cent or more for that reason, as each record's tests on radicals show. Each cell has one k-point. For the same spin density a coupling goes as 1/S. Against measured couplings, HSE06's median error in size was 7% for nuclei other than transition-metal guests' own, which passed our check, and 39% for those, which missed it: d³ and d⁵ ions were too small, and the d⁷ and d⁸ ions of Co, Ni and Cu too large."], "members": [{"member": "Ru_i(0) in silicon", "HSE06": 53.7, "DD-PBE0": 38.2, "r²SCAN": 58.8, "PBEsol": 22.1}, {"member": "Ru_i(0) in zinc-blende GaAs", "HSE06": 78.4, "DD-PBE0": 60.1, "r²SCAN": 93.9, "PBEsol": 40.6}, {"member": "Ru_i(0) in α-Al₂O₃", "note": "another state is close", "HSE06": 118.0, "DD-PBE0": 131.0, "r²SCAN": 139.0, "PBEsol": 74.1}], "agreement": {"margin": 1.0, "all methods": {"on_each_member's_sign": {"agree": 3, "disagree": 0}, "on_each_pair's_order": {"agree": 3, "disagree": 0}}, "DD-PBE0 against HSE06": {"on_each_member's_sign": {"agree": 3, "disagree": 0}, "on_each_pair's_order": {"agree": 3, "disagree": 0}, "mean_difference": -6.93, "mean_absolute_difference_as_percent_of_the_mean_size": 18.7, "mean_absolute_difference_in_changes_between_members_as_percent_of_their_mean_size": 48.7}, "r²SCAN against HSE06": {"on_each_member's_sign": {"agree": 3, "disagree": 0}, "on_each_pair's_order": {"agree": 3, "disagree": 0}, "mean_difference": 13.9, "mean_absolute_difference_as_percent_of_the_mean_size": 16.6, "mean_absolute_difference_in_changes_between_members_as_percent_of_their_mean_size": 24.7}, "PBEsol against HSE06": {"on_each_member's_sign": {"agree": 3, "disagree": 0}, "on_each_pair's_order": {"agree": 3, "disagree": 0}, "mean_difference": -37.8, "mean_absolute_difference_as_percent_of_the_mean_size": 45.3, "mean_absolute_difference_in_changes_between_members_as_percent_of_their_mean_size": 19.1}}}, {"quantity": "the net spin in the space that is nearer to the guest than to any other atom, in electrons", "methods_and_checks": ["These are calculated by DFT in VASP, in HSE06, a dielectric-dependent PBE0, r²SCAN and PBEsol, all at HSE06's static structure, with no spin–orbit coupling. Even in the hybrids, a small isotropic part can be off by tens of per cent or more for that reason, as each record's tests on radicals show. Each cell has one k-point. For the same spin density a coupling goes as 1/S. Against measured couplings, HSE06's median error in size was 7% for nuclei other than transition-metal guests' own, which passed our check, and 39% for those, which missed it: d³ and d⁵ ions were too small, and the d⁷ and d⁸ ions of Co, Ni and Cu too large."], "members": [{"member": "Ru_i(0) in silicon", "HSE06": 1.142, "DD-PBE0": 0.932, "r²SCAN": 0.979, "PBEsol": 0.707}, {"member": "Ru_i(0) in zinc-blende GaAs", "HSE06": 1.57, "DD-PBE0": 1.425, "r²SCAN": 1.494, "PBEsol": 1.285}, {"member": "Ru_i(0) in α-Al₂O₃", "note": "another state is close", "HSE06": 1.605, "DD-PBE0": 1.623, "r²SCAN": 1.584, "PBEsol": 1.516}], "agreement": {"margin": 0.02, "all methods": {"on_each_member's_sign": {"agree": 3, "disagree": 0}, "on_each_pair's_order": {"agree": 3, "disagree": 0}}, "DD-PBE0 against HSE06": {"on_each_member's_sign": {"agree": 3, "disagree": 0}, "on_each_pair's_order": {"agree": 3, "disagree": 0}, "mean_difference": -0.112, "mean_absolute_difference_as_percent_of_the_mean_size": 8.6, "mean_absolute_difference_in_changes_between_members_as_percent_of_their_mean_size": 49.2}, "r²SCAN against HSE06": {"on_each_member's_sign": {"agree": 3, "disagree": 0}, "on_each_pair's_order": {"agree": 3, "disagree": 0}, "mean_difference": -0.0867, "mean_absolute_difference_as_percent_of_the_mean_size": 6.0, "mean_absolute_difference_in_changes_between_members_as_percent_of_their_mean_size": 30.7}, "PBEsol against HSE06": {"on_each_member's_sign": {"agree": 3, "disagree": 0}, "on_each_pair's_order": {"agree": 3, "disagree": 0}, "mean_difference": -0.27, "mean_absolute_difference_as_percent_of_the_mean_size": 18.7, "mean_absolute_difference_in_changes_between_members_as_percent_of_their_mean_size": 74.7}}}]}